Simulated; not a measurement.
{"series": "Reactions of AlH(CH3)2 in the gas: abstraction at Al–H", "what_changes": "the other molecule", "about": "These values are gathered from the members' own records, and the series may have further members that aren't given here. A pair of members is compared in the methods that have both. The methods disagree on it if two put it in opposite orders, each by more than any stated margin, and it's otherwise too close to tell if one is within that margin. Signs are counted likewise. A percentage is null where the mean size is within the margin. Agreement between methods doesn't show that they're right.", "quantities": [{"quantity": "the reaction's enthalpy at 298 K, in kJ/mol", "methods_and_checks": ["Single points in def2-TZVPD in PySCF, on ωB97X-D3(BJ) structures (or in a few cases ωB97X-V's) that the learned potential OrbMol-v2 proposed, with harmonic thermal terms. Each is one reaction of free molecules in the gas, which was listed by rule, and the pair may react faster in another way. Against measurements on small molecules, ωB97M-V missed three of our five marks. Its reaction enthalpies are off by 7 kJ/mol on average (8%) in 27 cases with no transition metal, which passed, and by 20 (24%) in 14 with one, which missed. Its 16 rates of abstraction are off threefold on average, which passed. Its 12 other rates are off twentyfold, and their changes between like cases by 106%, which missed. The worst are its only two of transition metals: Ti(NMe2)4 with NH3 is ten million times too slow, for no known reason, and Fe(CO)4 with H2, which changes spin, 20,000 times too fast. Its 20 activation energies are off by 7 kJ/mol (42%), which missed. In that order CCSD(T), which lacks that Ti case, is off by 6%, 16%, elevenfold, eightfold and 21%. Four more cases have no calculated rate. Nearly all the rates are of silanes and germanes, and none is of Mo, W, Ru, Rh or Ir, nor of an exchange between centres, a silylation, an addition to an oxo or a transfer of O."], "members": [{"member": "AlH(CH3)2 + Br → Al(CH3)2 + HBr", "note": "Its own record has doubts.", "ωB97M-V": 5.3, "PW6B95-D3(BJ)": -11.5, "PBE0-D3(BJ)": -21.3, "r²SCAN-D4": -24.1}, {"member": "AlH(CH3)2 + CF3 → Al(CH3)2 + CHF3", "ωB97M-V": -81.7, "PW6B95-D3(BJ)": -85.5, "PBE0-D3(BJ)": -88.9, "r²SCAN-D4": -79.5}, {"member": "AlH(CH3)2 + CH3 → Al(CH3)2 + CH4", "ωB97M-V": -75.3, "PW6B95-D3(BJ)": -89.1, "PBE0-D3(BJ)": -90.1, "r²SCAN-D4": -79.0}, {"member": "AlH(CH3)2 + Cl → Al(CH3)2 + HCl", "note": "Its own record has doubts.", "ωB97M-V": -67.8, "PW6B95-D3(BJ)": -78.6, "PBE0-D3(BJ)": -86.6, "r²SCAN-D4": -87.1}, {"member": "AlH(CH3)2 + F → Al(CH3)2 + HF", "note": "Its own record has doubts.", "ωB97M-V": -197.1, "PW6B95-D3(BJ)": -208.3, "PBE0-D3(BJ)": -212.6, "r²SCAN-D4": -214.3}, {"member": "AlH(CH3)2 + H → Al(CH3)2 + H2", "note": "Its own record has doubts.", "ωB97M-V": -67.7, "PW6B95-D3(BJ)": -80.9, "PBE0-D3(BJ)": -79.0, "r²SCAN-D4": -87.8}, {"member": "AlH(CH3)2 + NH2 → Al(CH3)2 + NH3", "note": "Its own record has doubts.", "ωB97M-V": -83.6, "PW6B95-D3(BJ)": -94.1, "PBE0-D3(BJ)": -98.6, "r²SCAN-D4": -89.1}, {"member": "AlH(CH3)2 + O → Al(CH3)2 + OH (O as a triplet)", "note": "Its own record has doubts.", "ωB97M-V": -66.3, "PW6B95-D3(BJ)": -75.9, "PBE0-D3(BJ)": -86.5, "r²SCAN-D4": -93.9}, {"member": "AlH(CH3)2 + OH → Al(CH3)2 + H2O", "note": "Its own record has doubts.", "ωB97M-V": -126.2, "PW6B95-D3(BJ)": -136.3, "PBE0-D3(BJ)": -141.8, "r²SCAN-D4": -137.4}], "agreement": {"margin": 4.0, "all methods": {"on_each_member's_sign": {"agree": 8, "disagree": 1}, "on_each_pair's_order": {"agree": 22, "disagree": 8, "too_close_to_tell": 6}}, "PW6B95-D3(BJ) against ωB97M-V": {"on_each_member's_sign": {"agree": 8, "disagree": 1}, "on_each_pair's_order": {"agree": 31, "disagree": 0, "too_close_to_tell": 5}, "mean_difference": -11.1, "mean_absolute_difference_as_percent_of_the_mean_size": 12.9, "mean_absolute_difference_in_changes_between_members_as_percent_of_their_mean_size": 6.9}, "PBE0-D3(BJ) against ωB97M-V": {"on_each_member's_sign": {"agree": 8, "disagree": 1}, "on_each_pair's_order": {"agree": 27, "disagree": 0, "too_close_to_tell": 9}, "mean_difference": -16.1, "mean_absolute_difference_as_percent_of_the_mean_size": 18.8, "mean_absolute_difference_in_changes_between_members_as_percent_of_their_mean_size": 10.9}, "r²SCAN-D4 against ωB97M-V": {"on_each_member's_sign": {"agree": 8, "disagree": 1}, "on_each_pair's_order": {"agree": 22, "disagree": 7, "too_close_to_tell": 7}, "mean_difference": -14.6, "mean_absolute_difference_as_percent_of_the_mean_size": 17.7, "mean_absolute_difference_in_changes_between_members_as_percent_of_their_mean_size": 22.7}}}, {"quantity": "the enthalpy of the fastest path's highest saddle over the free reactants at 298 K, in kJ/mol", "methods_and_checks": ["Single points in def2-TZVPD in PySCF, on ωB97X-D3(BJ) structures (or in a few cases ωB97X-V's) that the learned potential OrbMol-v2 proposed, with harmonic thermal terms. Each is one reaction of free molecules in the gas, which was listed by rule, and the pair may react faster in another way. Against measurements on small molecules, ωB97M-V missed three of our five marks. Its reaction enthalpies are off by 7 kJ/mol on average (8%) in 27 cases with no transition metal, which passed, and by 20 (24%) in 14 with one, which missed. Its 16 rates of abstraction are off threefold on average, which passed. Its 12 other rates are off twentyfold, and their changes between like cases by 106%, which missed. The worst are its only two of transition metals: Ti(NMe2)4 with NH3 is ten million times too slow, for no known reason, and Fe(CO)4 with H2, which changes spin, 20,000 times too fast. Its 20 activation energies are off by 7 kJ/mol (42%), which missed. In that order CCSD(T), which lacks that Ti case, is off by 6%, 16%, elevenfold, eightfold and 21%. Four more cases have no calculated rate. Nearly all the rates are of silanes and germanes, and none is of Mo, W, Ru, Rh or Ir, nor of an exchange between centres, a silylation, an addition to an oxo or a transfer of O."], "members": [{"member": "AlH(CH3)2 + CF3 → Al(CH3)2 + CHF3", "ωB97M-V": 2.0, "PW6B95-D3(BJ)": -0.4, "PBE0-D3(BJ)": -2.5, "r²SCAN-D4": -10.6}, {"member": "AlH(CH3)2 + CH3 → Al(CH3)2 + CH4", "ωB97M-V": 9.4, "PW6B95-D3(BJ)": -1.4, "PBE0-D3(BJ)": -9.9, "r²SCAN-D4": -6.7}, {"member": "AlH(CH3)2 + H → Al(CH3)2 + H2", "note": "Its own record has doubts.", "ωB97M-V": -36.5, "PW6B95-D3(BJ)": -45.0, "PBE0-D3(BJ)": -52.8, "r²SCAN-D4": -65.2}, {"member": "AlH(CH3)2 + NH2 → Al(CH3)2 + NH3", "note": "Its own record has doubts.", "ωB97M-V": -95.6, "PW6B95-D3(BJ)": -102.8, "PBE0-D3(BJ)": -113.8, "r²SCAN-D4": -116.3}, {"member": "AlH(CH3)2 + OH → Al(CH3)2 + H2O", "note": "Its own record has doubts.", "ωB97M-V": -150.8, "PW6B95-D3(BJ)": -156.0, "PBE0-D3(BJ)": -166.4, "r²SCAN-D4": -177.3}], "agreement": {"margin": 4.0, "all methods": {"on_each_member's_sign": {"agree": 3, "disagree": 1, "too_close_to_tell": 1}, "on_each_pair's_order": {"agree": 9, "disagree": 1}}, "PW6B95-D3(BJ) against ωB97M-V": {"on_each_member's_sign": {"agree": 3, "disagree": 0, "too_close_to_tell": 2}, "on_each_pair's_order": {"agree": 9, "disagree": 0, "too_close_to_tell": 1}, "mean_difference": -6.82, "mean_absolute_difference_as_percent_of_the_mean_size": 11.6, "mean_absolute_difference_in_changes_between_members_as_percent_of_their_mean_size": 4.8}, "PBE0-D3(BJ) against ωB97M-V": {"on_each_member's_sign": {"agree": 3, "disagree": 1, "too_close_to_tell": 1}, "on_each_pair's_order": {"agree": 9, "disagree": 1}, "mean_difference": -14.8, "mean_absolute_difference_as_percent_of_the_mean_size": 25.1, "mean_absolute_difference_in_changes_between_members_as_percent_of_their_mean_size": 7.7}, "r²SCAN-D4 against ωB97M-V": {"on_each_member's_sign": {"agree": 3, "disagree": 1, "too_close_to_tell": 1}, "on_each_pair's_order": {"agree": 9, "disagree": 0, "too_close_to_tell": 1}, "mean_difference": -20.9, "mean_absolute_difference_as_percent_of_the_mean_size": 35.5, "mean_absolute_difference_in_changes_between_members_as_percent_of_their_mean_size": 10.2}}}]}